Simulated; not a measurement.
{"series": "Selective deposition: CoCp₂ [bis(cyclopentadienyl)cobalt] on a layer of SiMe₂(NMe₂)₂ [bis(dimethylamino)dimethylsilane] on each surface", "what_changes": "the surface", "about": "These values are gathered from the members' own records, and the series may have further members that aren't given here. A pair of members is compared in the methods that have both. The methods disagree on it if two put it in opposite orders, each by more than any stated margin, and it's otherwise too close to tell if one is within that margin. Signs are counted likewise. A percentage is null where the mean size is within the margin. Agreement between methods doesn't show that they're right.", "quantities": [{"quantity": "the whole precursor's adsorption energy on the full layer, in eV", "methods_and_checks": ["Plane-wave PAW DFT on slabs in the DFT code. Learned potentials proposed the structures, r²SCAN+rVV10 converged them, and any other method is a single point on those. Energies have no zero-point terms. Each member has the fastest of its searched reactions, by transition-state theory at 250 °C and 10 Pa, so the sort can change along the series. A product can fall back until its by-product leaves, or until a further step uses it up, which is assumed to take a second. An H atom that splits off an arriving molecule on a metal is assumed not to return. The layer is one packing in a small periodic cell, on an ideal slab, and a missing molecule repeats in every cell. A real layer has a range of gaps, and boundaries and dirt, and can spread aside to make room. A co-reactant can also change it, as by hydrolysing a silane's remaining ligands. So these numbers don't say whether a real film grows. No barrier in a layer has been checked against a measurement. Forty cases on layers were searched again, from another seed and with twice the effort. In r²SCAN+rVV10, 76 bound states moved by 0.06 eV on average (5% of the binding), and three were lower by 0.2 to 0.9 eV. 126 reactions' tops moved by 0.15 eV (13% of their mean distance from the gas's level): 12 were lower by 0.2 to 1.3 eV, and 14 higher by 0.2 to 1.0. So the fastest rate at 250 °C moved over a hundredfold on 17 of 75 faces. Both searches share their potentials and their rules for sites, and can miss the same path. These are calculated steps on ideal slabs, and no forecast of whether or where a film grows, even where the methods agree. A rule that we built on such steps called 22 of 50 published cases of selective deposition rightly (44%), where always saying “no selectivity” gets 25."], "members": [{"member": "amorphous SiO₂ with 4.1 OH per nm²", "r²SCAN+rVV10": -0.72, "rev-vdW-DF2": -0.69, "optB88-vdW": -0.97, "HSE06-D3(BJ)": -0.76}, {"member": "bare Co(0001)", "r²SCAN+rVV10": -1.02, "rev-vdW-DF2": -1.04, "optB88-vdW": -1.19}, {"member": "bare Ru(0001)", "r²SCAN+rVV10": -0.74, "rev-vdW-DF2": -0.64, "optB88-vdW": -0.86}, {"member": "methylated amorphous SiO₂ (a model of SiOCH), with 2.8 Si–CH₃ and 1.4 OH per nm²", "r²SCAN+rVV10": -0.61, "rev-vdW-DF2": -0.57, "optB88-vdW": -0.81, "HSE06-D3(BJ)": -0.68}], "agreement": {"margin": 0.1, "all methods": {"on_each_member's_sign": {"agree": 4, "disagree": 0}, "on_each_pair's_order": {"agree": 3, "disagree": 0, "too_close_to_tell": 3}}, "rev-vdW-DF2 against r²SCAN+rVV10": {"on_each_member's_sign": {"agree": 4, "disagree": 0}, "on_each_pair's_order": {"agree": 4, "disagree": 0, "too_close_to_tell": 2}, "mean_difference": 0.0375, "mean_absolute_difference_as_percent_of_the_mean_size": 6.1, "mean_absolute_difference_in_changes_between_members_as_percent_of_their_mean_size": 29.6}, "optB88-vdW against r²SCAN+rVV10": {"on_each_member's_sign": {"agree": 4, "disagree": 0}, "on_each_pair's_order": {"agree": 4, "disagree": 0, "too_close_to_tell": 2}, "mean_difference": -0.185, "mean_absolute_difference_as_percent_of_the_mean_size": 23.9, "mean_absolute_difference_in_changes_between_members_as_percent_of_their_mean_size": 33.6}, "HSE06-D3(BJ) against r²SCAN+rVV10": {"on_each_member's_sign": {"agree": 2, "disagree": 0}, "on_each_pair's_order": {"agree": 0, "disagree": 0, "too_close_to_tell": 1}, "mean_difference": -0.055, "mean_absolute_difference_as_percent_of_the_mean_size": 8.3, "mean_absolute_difference_in_changes_between_members_as_percent_of_their_mean_size": 27.3}}}, {"quantity": "the energy of the fastest reaction's top on the full layer, from the reactants, in eV", "methods_and_checks": ["Plane-wave PAW DFT on slabs in the DFT code. Learned potentials proposed the structures, r²SCAN+rVV10 converged them, and any other method is a single point on those. Energies have no zero-point terms. Each member has the fastest of its searched reactions, by transition-state theory at 250 °C and 10 Pa, so the sort can change along the series. A product can fall back until its by-product leaves, or until a further step uses it up, which is assumed to take a second. An H atom that splits off an arriving molecule on a metal is assumed not to return. The layer is one packing in a small periodic cell, on an ideal slab, and a missing molecule repeats in every cell. A real layer has a range of gaps, and boundaries and dirt, and can spread aside to make room. A co-reactant can also change it, as by hydrolysing a silane's remaining ligands. So these numbers don't say whether a real film grows. No barrier in a layer has been checked against a measurement. Forty cases on layers were searched again, from another seed and with twice the effort. In r²SCAN+rVV10, 76 bound states moved by 0.06 eV on average (5% of the binding), and three were lower by 0.2 to 0.9 eV. 126 reactions' tops moved by 0.15 eV (13% of their mean distance from the gas's level): 12 were lower by 0.2 to 1.3 eV, and 14 higher by 0.2 to 1.0. So the fastest rate at 250 °C moved over a hundredfold on 17 of 75 faces. Both searches share their potentials and their rules for sites, and can miss the same path. These are calculated steps on ideal slabs, and no forecast of whether or where a film grows, even where the methods agree. A rule that we built on such steps called 22 of 50 published cases of selective deposition rightly (44%), where always saying “no selectivity” gets 25."], "members": [{"member": "amorphous SiO₂ with 4.1 OH per nm²", "note": "O–H* + CoCp₂ → O–Co(C₅H₅)* + CpH.", "r²SCAN+rVV10": 1.86, "rev-vdW-DF2": 2.04, "optB88-vdW": 1.62, "HSE06-D3(BJ)": 1.97}, {"member": "bare Co(0001)", "note": "CoCp₂ → C₁₀H₉Co* + H*, by C–H scission.", "r²SCAN+rVV10": -0.88, "rev-vdW-DF2": -0.92, "optB88-vdW": -0.95}, {"member": "bare Ru(0001)", "note": "CoCp₂ → C₁₀H₉Co* + H*, by C–H scission. Somewhere on its path inhibitors have moved across the face, with no barrier calculated for that.", "r²SCAN+rVV10": 0.24, "rev-vdW-DF2": 0.52, "optB88-vdW": 0.42}, {"member": "methylated amorphous SiO₂ (a model of SiOCH), with 2.8 Si–CH₃ and 1.4 OH per nm²", "note": "O–H* + CoCp₂ → O–Co(C₅H₅)* + CpH. Its top is a constrained structure, and no saddle.", "r²SCAN+rVV10": 1.16, "rev-vdW-DF2": 1.21, "optB88-vdW": 0.83, "HSE06-D3(BJ)": 1.13}], "agreement": {"margin": 0.1, "all methods": {"on_each_member's_sign": {"agree": 4, "disagree": 0}, "on_each_pair's_order": {"agree": 6, "disagree": 0}}, "rev-vdW-DF2 against r²SCAN+rVV10": {"on_each_member's_sign": {"agree": 4, "disagree": 0}, "on_each_pair's_order": {"agree": 6, "disagree": 0}, "mean_difference": 0.117, "mean_absolute_difference_as_percent_of_the_mean_size": 13.3, "mean_absolute_difference_in_changes_between_members_as_percent_of_their_mean_size": 11.9}, "optB88-vdW against r²SCAN+rVV10": {"on_each_member's_sign": {"agree": 4, "disagree": 0}, "on_each_pair's_order": {"agree": 6, "disagree": 0}, "mean_difference": -0.115, "mean_absolute_difference_as_percent_of_the_mean_size": 19.8, "mean_absolute_difference_in_changes_between_members_as_percent_of_their_mean_size": 18.6}, "HSE06-D3(BJ) against r²SCAN+rVV10": {"on_each_member's_sign": {"agree": 2, "disagree": 0}, "on_each_pair's_order": {"agree": 1, "disagree": 0}, "mean_difference": 0.04, "mean_absolute_difference_as_percent_of_the_mean_size": 4.6, "mean_absolute_difference_in_changes_between_members_as_percent_of_their_mean_size": 20.0}}}, {"quantity": "the whole precursor's adsorption energy on the layer with one molecule missing, in eV", "methods_and_checks": ["Plane-wave PAW DFT on slabs in the DFT code. Learned potentials proposed the structures, r²SCAN+rVV10 converged them, and any other method is a single point on those. Energies have no zero-point terms. Each member has the fastest of its searched reactions, by transition-state theory at 250 °C and 10 Pa, so the sort can change along the series. A product can fall back until its by-product leaves, or until a further step uses it up, which is assumed to take a second. An H atom that splits off an arriving molecule on a metal is assumed not to return. The layer is one packing in a small periodic cell, on an ideal slab, and a missing molecule repeats in every cell. A real layer has a range of gaps, and boundaries and dirt, and can spread aside to make room. A co-reactant can also change it, as by hydrolysing a silane's remaining ligands. So these numbers don't say whether a real film grows. No barrier in a layer has been checked against a measurement. Forty cases on layers were searched again, from another seed and with twice the effort. In r²SCAN+rVV10, 76 bound states moved by 0.06 eV on average (5% of the binding), and three were lower by 0.2 to 0.9 eV. 126 reactions' tops moved by 0.15 eV (13% of their mean distance from the gas's level): 12 were lower by 0.2 to 1.3 eV, and 14 higher by 0.2 to 1.0. So the fastest rate at 250 °C moved over a hundredfold on 17 of 75 faces. Both searches share their potentials and their rules for sites, and can miss the same path. These are calculated steps on ideal slabs, and no forecast of whether or where a film grows, even where the methods agree. A rule that we built on such steps called 22 of 50 published cases of selective deposition rightly (44%), where always saying “no selectivity” gets 25."], "members": [{"member": "amorphous SiO₂ with 4.1 OH per nm²", "r²SCAN+rVV10": -0.67, "rev-vdW-DF2": -0.61, "optB88-vdW": -0.94, "HSE06-D3(BJ)": -0.75}, {"member": "bare Ru(0001)", "r²SCAN+rVV10": -1.44, "rev-vdW-DF2": -1.1, "optB88-vdW": -1.06}], "agreement": {"margin": 0.1, "all methods": {"on_each_member's_sign": {"agree": 2, "disagree": 0}, "on_each_pair's_order": {"agree": 1, "disagree": 0}}, "rev-vdW-DF2 against r²SCAN+rVV10": {"on_each_member's_sign": {"agree": 2, "disagree": 0}, "on_each_pair's_order": {"agree": 1, "disagree": 0}, "mean_difference": 0.2, "mean_absolute_difference_as_percent_of_the_mean_size": 19.0, "mean_absolute_difference_in_changes_between_members_as_percent_of_their_mean_size": 36.4}, "optB88-vdW against r²SCAN+rVV10": {"on_each_member's_sign": {"agree": 2, "disagree": 0}, "on_each_pair's_order": {"agree": 1, "disagree": 0}, "mean_difference": 0.055, "mean_absolute_difference_as_percent_of_the_mean_size": 30.8, "mean_absolute_difference_in_changes_between_members_as_percent_of_their_mean_size": 84.4}}}, {"quantity": "the energy of the fastest reaction's top on the layer with one molecule missing, from the reactants, in eV", "methods_and_checks": ["Plane-wave PAW DFT on slabs in the DFT code. Learned potentials proposed the structures, r²SCAN+rVV10 converged them, and any other method is a single point on those. Energies have no zero-point terms. Each member has the fastest of its searched reactions, by transition-state theory at 250 °C and 10 Pa, so the sort can change along the series. A product can fall back until its by-product leaves, or until a further step uses it up, which is assumed to take a second. An H atom that splits off an arriving molecule on a metal is assumed not to return. The layer is one packing in a small periodic cell, on an ideal slab, and a missing molecule repeats in every cell. A real layer has a range of gaps, and boundaries and dirt, and can spread aside to make room. A co-reactant can also change it, as by hydrolysing a silane's remaining ligands. So these numbers don't say whether a real film grows. No barrier in a layer has been checked against a measurement. Forty cases on layers were searched again, from another seed and with twice the effort. In r²SCAN+rVV10, 76 bound states moved by 0.06 eV on average (5% of the binding), and three were lower by 0.2 to 0.9 eV. 126 reactions' tops moved by 0.15 eV (13% of their mean distance from the gas's level): 12 were lower by 0.2 to 1.3 eV, and 14 higher by 0.2 to 1.0. So the fastest rate at 250 °C moved over a hundredfold on 17 of 75 faces. Both searches share their potentials and their rules for sites, and can miss the same path. These are calculated steps on ideal slabs, and no forecast of whether or where a film grows, even where the methods agree. A rule that we built on such steps called 22 of 50 published cases of selective deposition rightly (44%), where always saying “no selectivity” gets 25."], "members": [{"member": "amorphous SiO₂ with 4.1 OH per nm²", "note": "O–H* + CoCp₂ → O–Co(C₅H₅)* + CpH. Its top is a constrained structure, and no saddle.", "r²SCAN+rVV10": 0.78, "rev-vdW-DF2": 0.75, "optB88-vdW": 0.34, "HSE06-D3(BJ)": 0.95}, {"member": "bare Ru(0001)", "note": "CoCp₂ → C₁₀H₉Co* + H*, by C–H scission.", "r²SCAN+rVV10": -1.13, "rev-vdW-DF2": -0.94, "optB88-vdW": -0.93}], "agreement": {"margin": 0.1, "all methods": {"on_each_member's_sign": {"agree": 2, "disagree": 0}, "on_each_pair's_order": {"agree": 1, "disagree": 0}}, "rev-vdW-DF2 against r²SCAN+rVV10": {"on_each_member's_sign": {"agree": 2, "disagree": 0}, "on_each_pair's_order": {"agree": 1, "disagree": 0}, "mean_difference": 0.08, "mean_absolute_difference_as_percent_of_the_mean_size": 11.5, "mean_absolute_difference_in_changes_between_members_as_percent_of_their_mean_size": 11.5}, "optB88-vdW against r²SCAN+rVV10": {"on_each_member's_sign": {"agree": 2, "disagree": 0}, "on_each_pair's_order": {"agree": 1, "disagree": 0}, "mean_difference": -0.12, "mean_absolute_difference_as_percent_of_the_mean_size": 33.5, "mean_absolute_difference_in_changes_between_members_as_percent_of_their_mean_size": 33.5}}}]}